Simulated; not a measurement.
{"formula": "Ag3SAt", "space_group": "P2_1", "property": "Bader charges", "method": {"name": "r²SCAN+rVV10, with Bader's analysis of the density", "program": "our DFT code", "known_error": "In our tests on over 100 crystals, our DFT code's and VASP's mean charges of an element differed by 0.01 e in the median, and by about 0.3 e at most, in perchlorates, where our DFT code's match a calculation with all the electrons."}, "notes": ["Sites are numbered by element in the order of the structure's list, and are given only where an element's atoms differ by 0.05 e or more.", "A Bader charge is not an oxidation state: in a salt it's usually smaller, and in an alloy it also counts how the atoms share the space.", "Our own script averages the atoms' charges, and gives any maximum of the density on a bond between two like atoms of a non-metal or metalloid to those atoms.", "The values leave out spin–orbit coupling.", "The remaining notes are on the crystal's structure and ground state.", "Nearly all the compounds of At from which the hull is built are copies of like elements' compounds, so a missing competing phase is likelier than usual.", "Spin–orbit coupling, left out unless a result names it, is strong in At. In our r²SCAN tests it raised four astatides' formation energies by 0.2 eV per At atom, lowered KAtF₄'s by as much, and narrowed the astatides' gaps by up to 0.9 eV.", "The ground state's two gaps alone don't show whether spin–orbit coupling has inverted the bands.", "r²SCAN+rVV10 puts Cu's and Ag's filled d levels too high, so such a compound's gap is typically 0.6 to 1.1 eV too narrow, and can close.", "With spin–orbit coupling a gap in r²SCAN+rVV10 is usually too narrow, unless the bands are inverted, so it needn't be nearer the real one than the gap without."], "structure": {"cell": {"a": 4.433, "b": 4.694, "c": 11.919, "beta": 90.4}, "sites": [["Ag", "2a", 0.0124, 0, 0.2827], ["Ag", "2a", 0.1401, 0.202, 0.0476], ["Ag", "2a", 0.3082, 0.9951, 0.8033], ["S", "2a", 0.3468, 0.4906, 0.8856], ["At", "2a", 0.2661, 0.5005, 0.3899]], "relaxed_in": "r²SCAN+rVV10", "starting_structure": "a guess, made by putting other elements into another crystal's structure, with its cell estimated from like compounds, by learned potentials and a fit to DFT's volumes"}, "values": {"mean_charges_e": {"Ag": 0.32, "S": -0.7, "At": -0.25}, "charges_of_unlike_sites_e": {"Ag1": 0.28, "Ag2": 0.35, "Ag3": 0.32}, "mean_basin_volumes_Å3": {"Ag": 20.3, "S": 20.7, "At": 42.3}}, "ground_state": {"method": "r²SCAN+rVV10", "program": "our DFT code", "energy_above_hull_meV_per_atom": 21, "magnetic_order": "none"}, "notes_on_the_results": {"notes": ["The remaining notes are on the crystal's structure and ground state.", "The crystal's relaxation began in space group P1 with 10 atoms in the primitive cell, and ended within 0.03 Å of the higher symmetry of space group P2_1."]}, "run_times": {"this_property": ["Our DFT code, r²SCAN+rVV10 single point with Bader charges (10 atoms, 160 k-points): 13 s on 16 vCPUs (AMD EPYC)."]}}